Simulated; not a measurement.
{"material": "amorphous Si₇₇Ta₂₃ oxynitride with 37% N", "family": "silicate, aluminate and oxynitride glasses", "design": {"Al": 0, "Mg": 0, "Sr": 0, "La": 0, "Y": 0, "Sc": 0, "Ta": 23, "Ti": 0, "nitrogen": 37}, "nominal_atomic_percent": {"Si": 27.65, "Ta": 8.26, "O": 40.38, "N": 23.71}, "method": "One small cell of this glass, which a learned potential quenched from the melt. r²SCAN in the DFT code relaxed the atoms without spin, in a cell whose volume the potential had set, and HSE06 was run on the result. A gap lies between a cell's highest filled and lowest empty levels at Γ, so tail and defect states count. The formation energy is from the elements' crystals and O₂ and N₂ molecules, with no correction. The quench is many orders of magnitude faster than any real melt's, and the glass has no hydrogen or pores, so a deposited film may be denser or lighter. This composition may crystallise, unmix or lose nitrogen when it is really melted.", "check_against_measurements": "None of these values has been checked against measurements.", "atoms_in_the_cell": {"N": 19, "O": 33, "Si": 22, "Ta": 7}, "shows_crystalline_order": false, "formation_energy_ev_per_atom": -2.108, "r2scan_gap_ev": 2.912, "hse06_gap_ev": 3.852, "relaxation": {"converged": true, "steps": 7, "energy_change_ev": -0.243, "largest_force_left_ev_per_angstrom": 0.032}, "structure_from_the_learned_potential": {"cubic_cell_side_angstrom": 10.353, "positions_angstrom": {"N": [[5.517, 7.4, 1.898], [4.772, 1.51, 2.568], [7.362, 7.994, 10.0], [9.482, 4.231, 6.122], [2.346, 0.467, 7.652], [3.503, 1.171, 10.299], [2.129, 7.78, 8.137], [10.298, 3.189, 3.512], [6.076, 10.053, 0.472], [0.814, 1.152, 1.446], [5.14, 8.167, 7.061], [8.701, 9.254, 5.554], [4.356, 7.948, 9.811], [3.966, 4.37, 1.641], [5.837, 0.502, 5.382], [1.978, 5.224, 8.096], [1.767, 9.346, 10.092], [7.412, 5.405, 0.172], [1.696, 5.015, 5.114]], "O": [[3.052, 8.495, 1.779], [7.949, 2.358, 4.568], [1.504, 2.68, 5.981], [0.003, 9.578, 7.831], [1.316, 3.854, 1.034], [8.036, 6.062, 7.871], [7.496, 10.077, 8.289], [9.553, 9.544, 2.748], [7.769, 4.174, 2.64], [0.664, 0.269, 5.552], [8.644, 1.688, 2.104], [5.022, 0.616, 8.097], [8.515, 6.586, 5.174], [9.967, 6.635, 9.463], [2.439, 2.63, 3.088], [5.822, 2.509, 0.168], [3.387, 7.032, 3.951], [4.293, 5.337, 6.205], [4.618, 9.345, 3.613], [8.266, 7.12, 2.714], [8.92, 10.298, 0.228], [5.969, 5.712, 3.944], [1.62, 5.777, 2.575], [3.565, 2.792, 7.824], [3.224, 0.849, 4.945], [8.972, 1.342, 6.864], [2.353, 6.385, 0.289], [0.021, 6.681, 6.951], [5.037, 5.302, 8.783], [0.724, 7.523, 4.278], [6.505, 4.044, 5.967], [7.351, 3.276, 8.262], [4.506, 3.556, 4.307]], "Si": [[7.565, 9.724, 9.885], [4.676, 0.526, 4.14], [5.761, 8.284, 0.416], [5.366, 4.723, 5.059], [0.887, 6.547, 8.313], [2.015, 1.022, 5.997], [1.546, 9.397, 8.333], [1.874, 6.36, 4.044], [2.066, 0.446, 0.531], [3.984, 3.117, 2.791], [5.125, 1.153, 0.865], [1.08, 2.748, 2.233], [2.437, 5.073, 1.345], [4.192, 7.994, 2.879], [9.549, 0.401, 1.671], [9.677, 10.251, 6.476], [0.486, 3.816, 5.047], [8.609, 2.89, 3.192], [8.266, 6.573, 9.462], [9.034, 5.918, 6.525], [2.812, 7.973, 0.242], [3.62, 1.292, 8.499]], "Ta": [[6.067, 9.878, 6.951], [4.102, 6.992, 8.094], [8.035, 2.941, 6.392], [6.962, 5.933, 2.269], [2.759, 4.257, 6.776], [6.291, 4.106, 9.558], [9.276, 8.148, 4.155]]}}, "structure_relaxed_by_dft": {"cubic_cell_side_angstrom": 10.353, "positions_angstrom": {"N": [[5.488, 7.413, 1.883], [4.799, 1.529, 2.606], [7.357, 8.006, 9.986], [9.455, 4.183, 6.124], [2.323, 0.455, 7.677], [3.505, 1.116, 10.339], [2.113, 7.774, 8.123], [10.312, 3.199, 3.512], [6.084, 10.059, 0.489], [0.834, 1.137, 1.469], [5.103, 8.161, 7.055], [8.74, 9.222, 5.525], [4.344, 7.97, 9.796], [3.99, 4.387, 1.677], [5.855, 0.505, 5.428], [1.993, 5.213, 8.084], [1.727, 9.324, 10.082], [7.395, 5.399, 0.133], [1.704, 5.01, 5.143]], "O": [[3.043, 8.556, 1.759], [7.959, 2.378, 4.553], [1.519, 2.683, 6.005], [10.337, 9.544, 7.804], [1.363, 3.825, 1.031], [8.025, 6.096, 7.831], [7.493, 10.122, 8.308], [9.56, 9.527, 2.722], [7.787, 4.196, 2.638], [0.702, 0.259, 5.539], [8.653, 1.696, 2.1], [4.987, 0.563, 8.15], [8.551, 6.53, 5.112], [9.964, 6.627, 9.429], [2.456, 2.641, 3.104], [5.812, 2.501, 0.186], [3.375, 7.051, 3.936], [4.284, 5.378, 6.205], [4.616, 9.354, 3.621], [8.213, 7.129, 2.682], [8.933, 10.307, 0.226], [5.954, 5.753, 3.939], [1.612, 5.742, 2.598], [3.559, 2.766, 7.861], [3.259, 0.867, 4.993], [9.015, 1.345, 6.797], [2.376, 6.372, 0.308], [0.036, 6.62, 6.906], [5.045, 5.332, 8.766], [0.745, 7.534, 4.291], [6.54, 4.115, 5.93], [7.286, 3.315, 8.253], [4.487, 3.592, 4.339]], "Si": [[7.569, 9.747, 9.887], [4.7, 0.53, 4.169], [5.764, 8.294, 0.409], [5.361, 4.755, 5.061], [0.875, 6.53, 8.279], [2.028, 1.027, 6.019], [1.515, 9.395, 8.335], [1.878, 6.356, 4.053], [2.064, 0.407, 0.562], [4.003, 3.133, 2.811], [5.13, 1.155, 0.893], [1.109, 2.755, 2.245], [2.46, 5.063, 1.366], [4.173, 8.014, 2.864], [9.543, 0.394, 1.675], [9.703, 10.24, 6.436], [0.502, 3.798, 5.062], [8.613, 2.911, 3.183], [8.254, 6.572, 9.434], [9.012, 5.893, 6.503], [2.798, 7.967, 0.235], [3.598, 1.27, 8.53]], "Ta": [[6.05, 9.863, 6.983], [4.083, 7.016, 8.082], [7.997, 2.909, 6.379], [6.919, 5.936, 2.281], [2.793, 4.25, 6.775], [6.251, 4.119, 9.565], [9.294, 8.114, 4.135]]}}, "run_times": ["a learned potential's quench at 7 K/ps in LAMMPS, 4 melts to a run, 4 runs (401 atoms): 5,272 to 5,319 s each on 4 vCPUs (AMD EPYC).", "a learned potential's quench of 6 small cells in LAMMPS (81 atoms): 233 s on 4 vCPUs (AMD EPYC).", "r²SCAN relaxation, 6 runs (75 to 83 atoms): 40 to 82 s each on 16 vCPUs (AMD EPYC, Intel Xeon).", "r²SCAN single point, 6 runs (75 to 83 atoms): 6 to 12 s each on 16 vCPUs (AMD EPYC, Intel Xeon).", "HSE06 single point, 6 runs (75 to 83 atoms): 13 to 23 s each on 16 vCPUs (AMD EPYC)."]}